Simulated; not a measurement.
{"material": "I4/mmm La₂O₂Te(101) on R-3m Bi₂Se₃(0001)", "family": "junctions of semiconductors and insulators", "design": {"substrate": "Bi2Se3", "film": "La2O2Te", "fit": 1}, "method": "One abrupt interface between two stoichiometric slabs in vacuum, at 0 K, with the film strained to the substrate. Indices are on the axes of each space group's standard setting. Each crystal was relaxed beforehand in r²SCAN+rVV10 in VASP. The learned potential PET-MAD ranked its faces and endings, and with D3 chose the arrangement, and but for magnetic metals and some other magnets set the film's thinning and inner displacements and each slab's far face, which DFT holds as they are. r²SCAN+rVV10 in our DFT code (PAW, 480 eV, dipole correction) relaxed up to 6 Å on each side of the interface, and the same atoms of each slab alone, for up to three pairs of endings. The values are those of the pair with the highest work of separation less the cost of its two cuts, which is the potential's less what the bare slabs gain in DFT. Band edges are those of the unstrained bulk crystals in HSE06, plus any spin–orbit shift, lined up by the atoms' potentials in each slab's middle, and followed to the interface along any field there. The spin–orbit shifts of Bi₂Se₃ are HSE06's own, on that build. They're how far the whole zone's edges move, against the mean potential, when the coupling is turned on. The spin–orbit shifts of La₂O₂Te are from r²SCAN in VASP.", "check_against_measurements": {"summary": "The valence offsets were compared with published measurements on 103 pairs, whatever face was measured, and the conduction offsets on 40, many of them derived from measured gaps. They were 0.91 and 0.93 eV off (root mean square). Half of the valence offsets were within 0.38 eV, but 19 missed by over 1 eV, and the worst by 3.9 eV. Sorted afterwards, those with a face that is said to be made neutral by a partly filled plane, or with a warning of a field, did no better than predicting no change, and those with a gap of over 6 eV were about 1.2 eV off. The work and the dipole are unchecked. About a fifth of the library was added after this comparison: most of its magnets, ordered alloys and semimetals, every crystal of over 24 atoms, and those with Pr, Nd or a noble gas.", "properties": {"valence offset": {"bar": "missed, with a mean error in a change of 0.92 eV, against a bar of 0.35 and 1.76 for predicting no change", "least_change_taken_as_resolved": "0.95 eV"}, "conduction offset": {"bar": "missed, with a mean error in a change of 0.70 eV, against a bar of 0.35 and 1.42 for predicting no change", "least_change_taken_as_resolved": "0.95 eV"}}}, "known_limit": "Our DFT code often warns that a k-mesh, which is shifted off Γ, lacks the crystal's symmetry. For 107 bulk crystals with that warning, the HSE06 gaps were within 0.1 eV of VASP's. Its effect on the slabs is untested.", "warnings": ["Nothing tests how far the two crystals would react in time, or whether this interface could be grown. Other faces, endings or oxygen contents can give very different values."], "caution": "Some of these results are doubtful; see the notes after them.", "substrate": {"formula": "Bi2Se3", "space_group": "R-3m", "lattice_lengths_A": [4.148, 4.148, 29.205], "face": "(0001)", "cells_in_the_ending": 1, "outer_planes_before_relaxing": "Se, Bi at 1.6 Å", "on_the_relaxed_bare_face": "each element's outermost atom lies at a depth of 0.0 Å for Se and 1.6 Å for Bi", "hse06_gap_eV": null, "r2scan_rvv10_gap_without_spin_orbit_coupling_eV": 0.57, "spin_orbit_coupling_included": true, "bare_ionisation_energy_eV": null, "bare_electron_affinity_eV": null}, "film": {"formula": "La2O2Te", "space_group": "I4/mmm", "lattice_lengths_A": [4.113, 4.113, 13.07], "face": "(101)", "cells_in_the_ending": 1, "outer_planes_before_relaxing": "La, O at 0.4 Å, Te at 1.3 Å, O at 2.3 Å", "on_the_relaxed_bare_face": "each element's outermost atom lies at a depth of 0.0 Å for La, 0.1 Å for O and 1.1 Å for Te", "note": "The lattice lengths are the unstrained crystal's, and the bare levels the strained film's.", "hse06_gap_eV": 2.61, "r2scan_rvv10_gap_without_spin_orbit_coupling_eV": 2.46, "spin_orbit_coupling_included": true, "bare_ionisation_energy_eV": 3.23, "bare_electron_affinity_eV": 0.61}, "fit": "2 cells of La₂O₂Te(101) on 4 of Bi₂Se₃(0001), with [010] along [1-210], in 59.6 Å² and 110 atoms; the film is strained by +4.9% and +0.8% in the plane and −1.3% along its normal", "values": {"valence_offset_eV": null, "conduction_offset_eV": null, "work_of_separation_J_per_m2": 0.45, "shortest_distance_across_A": 3.23, "interface_dipole_eV": null, "alignment": null}, "standard_errors": {"valence_offset_eV": null, "conduction_offset_eV": null, "interface_dipole_eV": null}, "definitions": {"valence_offset_eV": "The film's valence edge less the substrate's.", "conduction_offset_eV": "The film's conduction edge less the substrate's.", "work_of_separation_J_per_m2": "The energy to part the interface into two relaxed slabs, with the film still strained.", "shortest_distance_across_A": "The shortest distance between an atom of the substrate and one of the film.", "interface_dipole_eV": "How far joining raises the film's levels against the substrate's, from where a common vacuum level puts them.", "standard_errors": "Rough allowances for tied endings, a field in a slab, charge in r²SCAN's bands or a semimetal's gap on the k-mesh. They aren't statistical, and leave out the method's own error."}, "search": ["the learned potential PET-MAD, with D3's dispersion, relaxed 32 placings, and has a work of separation of 0.63 J/m² for this one", "Bi₂Se₃ ends, before relaxing and in one cell of its face, in Se, Bi at 1.6 Å", "La₂O₂Te ends, before relaxing and in one cell of its face, in La, O at 0.4 Å, Te at 1.3 Å, O at 2.3 Å"], "other_endings": [], "bonding": "shortest distance across 3.23 Å (O–Se, the film's atom first); contacts within 1.17 times their covalent radii and 0.7 Å of both atoms' shortest: La–Se 6.7 per nm² at 3.27–3.63 Å", "structure": {"cell_A": [[4.148, 0.0, 0.0], [0.0, 14.368, 0.0], [0.0, 0.0, 60.48]], "symbols": "Se Bi Se Bi Se Se Bi Se Bi Se Se Bi Se Bi Se Se Bi Se Bi Se Se Bi Se Bi Se Se Bi Se Bi Se Se Bi Se Bi Se Se Bi Se Bi Se Se Bi Se Bi Se Se Bi Se Bi Se Se Bi Se Bi Se Se Bi Se Bi Se La O Te O La La O Te O La La O Te O La La O Te O La La O Te O La La O Te O La La O Te O La La O Te O La La O Te O La La O Te O La", "substrate_atoms": 60, "positions_from_the_learned_potential_A": [[2.08, 3.6, 6.85], [2.08, 1.2, 8.38], [0.01, 2.4, 10.32], [4.15, 0.0, 12.24], [2.07, 1.2, 13.8], [4.15, 2.39, 16.55], [4.15, 0.0, 18.1], [2.07, 1.2, 20.04], [4.15, 2.39, 21.97], [0.0, 0.0, 23.53], [2.07, 1.2, 26.28], [4.15, 2.39, 27.84], [0.04, 0.01, 29.82], [2.07, 1.2, 31.71], [0.08, 2.41, 33.28], [0.01, 7.19, 6.85], [0.01, 4.8, 8.38], [2.08, 5.99, 10.32], [2.07, 3.59, 12.24], [0.0, 4.79, 13.8], [2.07, 5.99, 16.55], [2.07, 3.59, 18.1], [4.15, 4.79, 20.04], [2.07, 5.99, 21.97], [2.07, 3.59, 23.53], [4.15, 4.79, 26.28], [2.07, 5.99, 27.84], [2.08, 3.56, 29.82], [0.03, 4.77, 31.66], [2.09, 5.99, 33.22], [2.08, 10.78, 6.85], [2.08, 8.39, 8.38], [0.01, 9.58, 10.32], [4.15, 7.18, 12.24], [2.07, 8.38, 13.8], [4.15, 9.58, 16.55], [4.15, 7.18, 18.1], [2.07, 8.38, 20.04], [4.15, 9.58, 21.97], [0.0, 7.18, 23.53], [2.07, 8.38, 26.28], [4.15, 9.58, 27.84], [4.11, 7.2, 29.82], [2.05, 8.42, 31.7], [4.08, 9.6, 33.29], [0.01, 0.01, 6.85], [0.01, 11.98, 8.38], [2.08, 13.17, 10.32], [2.07, 10.78, 12.24], [0.0, 11.97, 13.8], [2.07, 13.17, 16.55], [2.07, 10.78, 18.1], [4.15, 11.97, 20.04], [2.07, 13.17, 21.97], [2.07, 10.78, 23.53], [4.15, 11.97, 26.28], [2.07, 13.17, 27.84], [2.05, 10.76, 29.81], [4.08, 11.95, 31.67], [2.02, 13.12, 33.28], [1.46, 0.19, 53.63], [3.53, 1.21, 53.5], [1.46, 4.89, 52.58], [1.46, 0.99, 51.56], [3.53, 2.16, 51.32], [3.53, 6.35, 49.98], [3.53, 0.38, 49.67], [1.46, 3.66, 48.71], [3.53, 6.94, 47.75], [3.53, 0.9, 47.36], [3.53, 5.12, 46.19], [1.46, 6.28, 45.81], [1.46, 2.37, 44.84], [3.53, 5.64, 43.87], [1.46, 6.79, 43.49], [3.53, 3.83, 42.32], [1.46, 4.98, 41.94], [1.46, 1.07, 40.97], [3.51, 4.36, 40.05], [1.44, 5.54, 39.67], [3.49, 2.58, 38.37], [1.42, 3.73, 38.16], [1.45, 14.21, 37.19], [3.47, 3.5, 36.27], [1.39, 4.45, 35.97], [3.53, 7.38, 53.63], [1.46, 8.4, 53.5], [3.53, 12.08, 52.58], [3.53, 8.17, 51.56], [1.46, 9.34, 51.32], [1.45, 13.53, 49.98], [1.46, 7.56, 49.67], [3.53, 10.84, 48.71], [1.45, 14.12, 47.75], [1.46, 8.08, 47.36], [1.45, 12.31, 46.19], [3.53, 13.46, 45.81], [3.53, 9.55, 44.84], [1.45, 12.82, 43.87], [3.53, 13.97, 43.49], [1.45, 11.01, 42.32], [3.53, 12.17, 41.94], [3.53, 8.26, 40.97], [1.48, 11.52, 40.03], [3.55, 12.71, 39.66], [1.5, 9.78, 38.3], [3.57, 10.94, 38.09], [3.55, 6.99, 37.14], [1.52, 10.73, 36.21], [3.6, 11.71, 35.91]], "relaxed_positions_A": [[2.08, 3.6, 6.85], [2.08, 1.2, 8.38], [0.01, 2.4, 10.32], [4.15, 0.0, 12.24], [2.07, 1.2, 13.8], [4.15, 2.39, 16.55], [4.15, 0.0, 18.1], [2.07, 1.2, 20.04], [4.15, 2.39, 21.97], [0.0, 0.0, 23.53], [2.07, 1.2, 26.28], [4.15, 2.39, 27.84], [0.05, 0.02, 29.8], [2.08, 1.23, 31.72], [0.07, 2.43, 33.28], [0.01, 7.19, 6.85], [0.01, 4.8, 8.38], [2.08, 5.99, 10.32], [2.07, 3.59, 12.24], [0.0, 4.79, 13.8], [2.07, 5.99, 16.55], [2.07, 3.59, 18.1], [4.15, 4.79, 20.04], [2.07, 5.99, 21.97], [2.07, 3.59, 23.53], [4.15, 4.79, 26.28], [2.07, 5.99, 27.84], [2.09, 3.57, 29.79], [0.05, 4.78, 31.65], [2.12, 6.0, 33.22], [2.08, 10.78, 6.85], [2.08, 8.39, 8.38], [0.01, 9.58, 10.32], [4.15, 7.18, 12.24], [2.07, 8.38, 13.8], [4.15, 9.58, 16.55], [4.15, 7.18, 18.1], [2.07, 8.38, 20.04], [4.15, 9.58, 21.97], [0.0, 7.18, 23.53], [2.07, 8.38, 26.28], [4.15, 9.58, 27.84], [4.12, 7.21, 29.8], [2.07, 8.44, 31.7], [4.11, 9.61, 33.27], [0.01, 0.01, 6.85], [0.01, 11.98, 8.38], [2.08, 13.17, 10.32], [2.07, 10.78, 12.24], [0.0, 11.97, 13.8], [2.07, 13.17, 16.55], [2.07, 10.78, 18.1], [4.15, 11.97, 20.04], [2.07, 13.17, 21.97], [2.07, 10.78, 23.53], [4.15, 11.97, 26.28], [2.07, 13.17, 27.84], [2.07, 10.77, 29.79], [4.11, 11.98, 31.66], [2.03, 13.17, 33.29], [1.43, 0.19, 53.66], [3.51, 1.21, 53.53], [1.43, 4.89, 52.61], [1.43, 0.98, 51.58], [3.51, 2.15, 51.34], [3.5, 6.34, 50.0], [3.51, 0.37, 49.69], [1.43, 3.66, 48.74], [3.5, 6.93, 47.77], [3.51, 0.9, 47.39], [3.5, 5.12, 46.21], [1.43, 6.27, 45.84], [1.43, 2.36, 44.86], [3.5, 5.64, 43.9], [1.43, 6.79, 43.52], [3.5, 3.83, 42.34], [1.43, 4.98, 41.96], [1.43, 1.07, 40.99], [3.49, 4.34, 40.05], [1.42, 5.53, 39.68], [3.47, 2.55, 38.38], [1.39, 3.71, 38.15], [1.44, 14.2, 37.19], [3.45, 3.48, 36.23], [1.37, 4.45, 36.0], [3.51, 7.37, 53.66], [1.43, 8.39, 53.53], [3.51, 12.07, 52.61], [3.51, 8.17, 51.58], [1.43, 9.34, 51.34], [1.43, 13.53, 50.0], [1.43, 7.56, 49.69], [3.51, 10.84, 48.74], [1.43, 14.12, 47.77], [1.43, 8.08, 47.39], [1.43, 12.31, 46.21], [3.51, 13.46, 45.84], [3.51, 9.55, 44.86], [1.43, 12.82, 43.9], [3.51, 13.97, 43.52], [1.43, 11.01, 42.34], [3.51, 12.16, 41.96], [3.51, 8.25, 40.99], [1.45, 11.51, 40.03], [3.52, 12.7, 39.67], [1.46, 9.75, 38.31], [3.54, 10.91, 38.1], [3.5, 6.99, 37.16], [1.48, 10.71, 36.18], [3.55, 11.7, 35.95]], "largest_force_eV_per_A": 0.013}, "notes_on_the_results": {"warnings": ["Over the whole zone, and with spin–orbit coupling, HSE06 leaves Bi₂Se₃ next to no gap, so it has no band edges to line up.", "The slab of La₂O₂Te carries a field. The values are less sure for that.", "In the slab of La₂O₂Te, the elements' potentials have shifted from the bulk's by amounts that differ by 0.28 eV, and their mean places its edges."], "why_null": "Values of valence_offset_eV, conduction_offset_eV, interface_dipole_eV, alignment, hse06_gap_eV, bare_ionisation_energy_eV and bare_electron_affinity_eV that aren't known to be sound are left out."}, "run_times": ["structure search with the learned potential PET-MAD and D3 (110 atoms): 223 s on 16 vCPUs (AMD EPYC).", "r²SCAN+rVV10 potentials and edges of a bulk crystal in our DFT code, 2 runs (5 atoms): 6 to 10 s each on 16 vCPUs (AMD EPYC, Intel Xeon).", "HSE06 band edges of a bulk crystal in our DFT code, 2 runs (5 atoms): 9 to 17 s each on 16 vCPUs (AMD EPYC, Intel Xeon).", "r²SCAN+rVV10 relaxation of a slab in our DFT code, 3 runs (50 to 110 atoms): 68 to 563 s each on 16 vCPUs (AMD EPYC, Intel Xeon).", "r²SCAN+rVV10 single point of a slab in our DFT code, 3 runs (50 to 110 atoms): 56 to 287 s each on 16 vCPUs (AMD EPYC, Intel Xeon).", "HSE06 band edges of Bi₂Se₃, at listed points and over the zone, in our DFT code (5 atoms): 15 s on 16 vCPUs (AMD EPYC).", "HSE06 band edges of Bi₂Se₃ over the zone, without and with spin–orbit coupling, each started from r²SCAN, in our DFT code (5 atoms): 351 s on 16 vCPUs (Intel Xeon).", "HSE06 band edges of La₂O₂Te, at listed points and over the zone, in our DFT code (5 atoms): 12 s on 16 vCPUs (Intel Xeon)."]}